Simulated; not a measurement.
{"formula": "Ca2GaTaO6", "space_group": "P2_1/c", "property": "effective masses", "method": {"name": "r²SCAN without spin–orbit coupling or phonons, as the bare bands' conductivity masses, averaged over each edge's carriers at 300 K", "program": "The DFT code and BoltzTraP2 26.3.1", "known_error": "We have no test on bands as narrow as its holes', whose masses depend strongly on the functional, and whose real carriers often hop as small polarons, while in our tests the electrons' masses of 12 semiconductors were 8% off HSE06's."}, "notes": ["A carrier's mass is the harmonic mean over directions.", "The distance to the next band is the least at one k-point, among the states within 0.1 eV of the edge.", "Spin–orbit coupling on its heavy atoms can change the masses markedly.", "Coordinates of k are in the reciprocal axes of the conventional cell.", "The remaining notes are on the crystal's structure and ground state.", "In a wide-gap oxide of Ti, V, Nb, Ta, Mo or W, the gap in r²SCAN is typically 0 to 15% below the measured edge of absorption, by our tests."], "values": {"electron_mass_mₑ": 1.5, "electron_masses_by_direction_mₑ": {"at 6° from the normal to the ab plane": 1.2, "along b": 1.5, "at 6° from a": 1.9}, "electron_density_of_states_mass_mₑ": 2.0, "effective_density_of_conduction_states_at_300_K_per_cm3": 7e+19, "conduction_bottom_at": "Γ", "distance_to_the_next_conduction_band_eV": 0.0, "hole_mass_mₑ": 4.8, "hole_masses_by_direction_mₑ": {"at 13° from the normal to the bc plane": 4.6, "along b": 4.6, "at 13° from c": 5.2}, "hole_density_of_states_mass_mₑ": 9.8, "effective_density_of_valence_states_at_300_K_per_cm3": 7.7e+20, "valence_top_at": "near k = (0.3, 0.26, −0.37)", "distance_to_the_next_valence_band_eV": 0.0}, "structure": {"cell": {"a": 5.404, "b": 5.514, "c": 9.388, "beta": 124.96}, "sites": [["Ca", "4e", 0.2383, 0.045, 0.7486], ["Ga", "2a", 0, 0, 0], ["Ta", "2d", 0.5, 0, 0.5], ["O", "4e", 0.1639, 0.2073, 0.4573], ["O", "4e", 0.2494, 0.7086, 0.4555], ["O", "4e", 0.3332, 0.023, 0.2498]], "relaxed_in": "r²SCAN", "starting_structure": "a guess, made by putting other elements into a known structure and scaling its cell"}, "ground_state": {"method": "r²SCAN", "program": "dft", "energy_above_hull_meV_per_atom": 0, "magnetic_order": "none"}, "run_times": {"this_property": ["r²SCAN single point with band energies, 5 runs (20 atoms, 36 k-points): from 11 s (bands at 74 k-points) to 27 s (bands at 297 k-points) on 16 vCPUs (AMD EPYC), summing to 1.7 min.", "r²SCAN single point with band energies (20 atoms, 36 k-points, bands at 1 k-point): 14 s on 4 vCPUs (AMD EPYC).", "BoltzTraP2, band interpolation and Boltzmann transport (20 atoms, 15 bands, 586 irreducible k-points): 10 s on 4 vCPUs (Intel Xeon).", "Together these used 29 vCPU-minutes."]}}